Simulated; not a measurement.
{"series": "Ordered monolayers: R = pentafluorophenyl; bare Ni(111); 3.85 molecules per nm²", "what_changes": "the head", "about": "These values are gathered from the members' own records, and the series may have further members that aren't given here. A pair of members is compared in the methods that have both. The methods disagree on it if two put it in opposite orders, each by more than any stated margin, and it's otherwise too close to tell if one is within that margin. Signs are counted likewise. A percentage is null where the mean size is within the margin. Agreement between methods doesn't show that they're right.", "quantities": [{"quantity": "the energy of the equation, per molecule, in eV", "methods_and_checks": ["Plane-wave PAW DFT in VASP 6.6.1, at 0 K with no vibrations. rev-vdW-DF2 relaxed the structures, and r²SCAN+rVV10, optB88-vdW and BEEF-vdW are single points on those. These calculations missed our marks against measured monolayers, as their changes of work function are off by 69 to 87%, mostly too negative, and their energies are unchecked. A second, harder search of 55 random layers found a packing over 0.1 eV lower for 3 of them, by up to 0.3 eV (16%). It moved their changes of work function, which depend strongly on the packing, by about 0.14 eV (12%) on average, and by up to 1.6 eV."], "members": [{"member": "R–COOH → RCOO* + ½ H₂", "rev-vdW-DF2": -1.35, "r²SCAN+rVV10": -1.76, "optB88-vdW": -1.65, "BEEF-vdW": -1.1}, {"member": "R–PO(OH)₂ → RPO₃H* + ½ H₂", "rev-vdW-DF2": -1.82, "r²SCAN+rVV10": -2.4, "optB88-vdW": -2.16, "BEEF-vdW": -1.29}, {"member": "R–SH → RS* + ½ H₂", "rev-vdW-DF2": -1.86, "r²SCAN+rVV10": -2.18, "optB88-vdW": -1.98, "BEEF-vdW": -1.47}], "agreement": {"margin": 0.1, "all methods": {"on_each_member's_sign": {"agree": 3, "disagree": 0}, "on_each_pair's_order": {"agree": 2, "disagree": 1}}, "r²SCAN+rVV10 against rev-vdW-DF2": {"on_each_member's_sign": {"agree": 3, "disagree": 0}, "on_each_pair's_order": {"agree": 2, "disagree": 0, "too_close_to_tell": 1}, "mean_difference": -0.437, "mean_absolute_difference_as_percent_of_the_mean_size": 26.0, "mean_absolute_difference_in_changes_between_members_as_percent_of_their_mean_size": 51.0}, "optB88-vdW against rev-vdW-DF2": {"on_each_member's_sign": {"agree": 3, "disagree": 0}, "on_each_pair's_order": {"agree": 2, "disagree": 0, "too_close_to_tell": 1}, "mean_difference": -0.253, "mean_absolute_difference_as_percent_of_the_mean_size": 15.1, "mean_absolute_difference_in_changes_between_members_as_percent_of_their_mean_size": 43.1}, "BEEF-vdW against rev-vdW-DF2": {"on_each_member's_sign": {"agree": 3, "disagree": 0}, "on_each_pair's_order": {"agree": 2, "disagree": 0, "too_close_to_tell": 1}, "mean_difference": 0.39, "mean_absolute_difference_as_percent_of_the_mean_size": 23.3, "mean_absolute_difference_in_changes_between_members_as_percent_of_their_mean_size": 54.9}}}, {"quantity": "the change of work function, in eV", "methods_and_checks": ["Plane-wave PAW DFT in VASP 6.6.1, at 0 K with no vibrations. rev-vdW-DF2 relaxed the structures, and r²SCAN+rVV10, optB88-vdW and BEEF-vdW are single points on those. These calculations missed our marks against measured monolayers, as their changes of work function are off by 69 to 87%, mostly too negative, and their energies are unchecked. A second, harder search of 55 random layers found a packing over 0.1 eV lower for 3 of them, by up to 0.3 eV (16%). It moved their changes of work function, which depend strongly on the packing, by about 0.14 eV (12%) on average, and by up to 1.6 eV."], "members": [{"member": "R–COOH → RCOO* + ½ H₂", "rev-vdW-DF2": 0.08, "r²SCAN+rVV10": 0.14, "optB88-vdW": 0.14, "BEEF-vdW": 0.29}, {"member": "R–PO(OH)₂ → RPO₃H* + ½ H₂", "rev-vdW-DF2": -0.3, "r²SCAN+rVV10": -0.31, "optB88-vdW": -0.23, "BEEF-vdW": -0.1}, {"member": "R–SH → RS* + ½ H₂", "rev-vdW-DF2": -0.09, "r²SCAN+rVV10": 0.03, "optB88-vdW": -0.02, "BEEF-vdW": 0.16}], "agreement": {"margin": 0.3, "all methods": {"on_each_member's_sign": {"agree": 0, "disagree": 0, "too_close_to_tell": 3}, "on_each_pair's_order": {"agree": 1, "disagree": 0, "too_close_to_tell": 2}}, "r²SCAN+rVV10 against rev-vdW-DF2": {"on_each_member's_sign": {"agree": 0, "disagree": 0, "too_close_to_tell": 3}, "on_each_pair's_order": {"agree": 1, "disagree": 0, "too_close_to_tell": 2}, "mean_difference": 0.0567, "mean_absolute_difference_as_percent_of_the_mean_size": null, "mean_absolute_difference_in_changes_between_members_as_percent_of_their_mean_size": null}, "optB88-vdW against rev-vdW-DF2": {"on_each_member's_sign": {"agree": 0, "disagree": 0, "too_close_to_tell": 3}, "on_each_pair's_order": {"agree": 1, "disagree": 0, "too_close_to_tell": 2}, "mean_difference": 0.0667, "mean_absolute_difference_as_percent_of_the_mean_size": null, "mean_absolute_difference_in_changes_between_members_as_percent_of_their_mean_size": null}, "BEEF-vdW against rev-vdW-DF2": {"on_each_member's_sign": {"agree": 0, "disagree": 0, "too_close_to_tell": 3}, "on_each_pair's_order": {"agree": 1, "disagree": 0, "too_close_to_tell": 2}, "mean_difference": 0.22, "mean_absolute_difference_as_percent_of_the_mean_size": null, "mean_absolute_difference_in_changes_between_members_as_percent_of_their_mean_size": null}}}]}